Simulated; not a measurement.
{"reaction": "Cu(P(CH3)3)Cp + Al(CH3)3 → Cu(P(CH3)3)(CH3) + Al(CH3)2Cp", "what": "Exchange of ligands in the gas: Cp on Cu changes places with CH3 on the Al of Al(CH3)3.", "abbreviations": {"Cp": "cyclopentadienyl, C5H5"}, "about": "One reaction of two uncharged molecules in the gas. The first is a precursor for atomic layer or chemical vapour deposition, a fragment of one or the product of its earlier exchanges, and the other a co-reactant, etchant, by-product or radical that it may meet. Such reactions run where doses overlap, and are only analogues of those on a surface. The reaction was listed by rule, so the same pair may react faster in another way, and its molecules may never have been made. Each is taken as a monomer, though some, such as BH3 and many of Al's, dimerise. Formulas show which atoms are joined, and no multiple bonds.", "method": {"program": "PySCF 2.15.1, in Gaussian basis sets with density fitting. Elements beyond Kr have scalar-relativistic core potentials, and lighter ones no relativity.", "search": "The learned potential OrbMol-v2 searched each molecule's shapes, conformers and spins. It sought the path from random guesses with the bonds half made, and by drawing the free molecules together, and followed each saddle down on both sides. Isomers of one complex are taken to interconvert freely.", "structures": "The lowest few forms of each molecule and the lowest path's saddles were relaxed in ωB97X-D3(BJ), in def2-TZVP with def2-SVP on C and H. So were that path's intermediates, and the reactants' complex and the deepest one where the potential binds them by over 34 kJ/mol, in one whole spin. That functional also gave the harmonic vibrations (by finite differences), the dipoles, the Mayer bond orders and the Hirshfeld charges, whose free atoms are spherical, spin-restricted Hartree–Fock ones.", "energies": "Single points on those structures in def2-TZVPD, with no counterpoise correction. ωB97M-V is the main method, and each molecule has the spin that is lowest in it. Open shells are unrestricted, and so is a singlet saddle, pair's complex or molecule with a partly filled d shell, where ωB97X-D3(BJ) finds that lower. Those states were tested for stability only in that functional, from which the others start. The d⁰ molecules of Cr, Ru and Os were tested too, unless a doubt says otherwise, but are taken as open shells only where all four functionals prefer that by 8 kJ/mol or more, since exact exchange favours it. Other singlet molecules are restricted and untested. r²SCAN has no exact exchange, and usually puts barriers too low. Spin–orbit coupling is left out, but for the levels of free O, OH and halogen atoms, which are from separate first-order PBE0 runs in our DFT code.", "thermal_terms": "Ideal gases at 1 bar, of rigid rotors with unscaled harmonic vibrations, each in one conformer. The entropy of modes under about 100 cm⁻¹ is damped by Grimme's formula. All the methods share these terms.", "rates": "Transition-state theory from the free reactants over each saddle, with Eckart's tunnelling. That is in series with their meeting, as hard spheres 5 Å across, and with the products' parting, by detailed balance with such a meeting (or for a single product, with its falling apart at kT/h). They're forward rates, in the limit of high pressure, with any complex in a steady state. An error of 10 kJ/mol changes one eightfold at 300 °C. The shared entropies' error can be tenfold too, and isn't in the spread."}, "known_errors": ["Against measurements on small molecules, ωB97M-V missed three of our five marks. Its reaction enthalpies are off by 7 kJ/mol on average (8%) in 27 cases with no transition metal, which passed, and by 20 (24%) in 14 with one, which missed. Its 16 rates of abstraction are off threefold on average, which passed. Its 12 other rates are off twentyfold, and their changes between like cases by 106%, which missed. The worst are its only two of transition metals: Ti(NMe2)4 with NH3 is ten million times too slow, for no known reason, and Fe(CO)4 with H2, which changes spin, 20,000 times too fast. Its 20 activation energies are off by 7 kJ/mol (42%), which missed. In that order CCSD(T), which lacks that Ti case, is off by 6%, 16%, elevenfold, eightfold and 21%. Four more cases have no calculated rate. Nearly all the rates are of silanes and germanes, and none is of Mo, W, Ru, Rh or Ir, nor of an exchange between centres, a silylation, an addition to an oxo or a transfer of O.", "In 47 random cases with a rate, most of them small, a separate search from other random starts gave one over ten times higher in 1 (2%), by 300,000 times, and over ten times lower in 2.", "DFT refines only the potential's lowest saddle for a stage, unless that fails. "], "molecules": {"Cu(P(CH3)3)Cp": {"spin": "singlet", "reacting_bonds": ["Cu–C 2.22 Å, order 0.27; summed over that group's 5 donor atoms, 1.34"], "charges_e": ["Cu +0.28"], "dipole_D": 5.79, "symmetry_number": 1}, "Al(CH3)3": {"spin": "singlet", "reacting_bonds": ["Al–C 1.96 Å, order 1.05"], "dipole_D": 0.01, "symmetry_number": 6}, "Cu(P(CH3)3)(CH3)": {"spin": "singlet", "reacting_bonds": ["Cu–C 1.94 Å, order 1.05"], "charges_e": ["Cu +0.18"], "dipole_D": 6.85, "symmetry_number": 3}, "Al(CH3)2Cp": {"spin": "singlet", "reacting_bonds": ["Al–C 2.26 Å, order 0.42; summed over that group's 5 donor atoms, 1.88"], "charges_e": ["Al +0.50"], "dipole_D": 0.93, "symmetry_number": 1}}, "reaction_enthalpy_at_298_K_kJ_mol": {"ωB97M-V": 61.9, "PW6B95-D3(BJ)": 57.8, "PBE0-D3(BJ)": 57.7, "r²SCAN-D4": 65.4, "range": "7.7 kJ/mol, 13% of their mean size", "signs": "agree"}, "of_which_zero_point_kJ_mol": 2.5, "reaction_entropy_at_298_K_J_mol_K": 0.9, "ωB97M-V_reaction_free_energy_at_1_bar_kJ_mol": {"100 °C": 61.5, "200 °C": 61.3, "300 °C": 61.1, "400 °C": 60.9}, "paths": [{"whole_spin": "singlet", "tries": 88, "path": "The lowest found. A lower one may exist.", "stages": [{"saddle_between": "the reactants' complex and an intermediate with both the old and the new bonds, by descents on the potential, whose saddle is like this one", "imaginary_mode_cm-1": "55i", "enthalpy_over_the_free_reactants_at_298_K_kJ_mol": {"ωB97M-V": -33.7, "PW6B95-D3(BJ)": -42.8, "PBE0-D3(BJ)": -38.4, "r²SCAN-D4": -30.6, "range": "12.2 kJ/mol, 34% of their mean size", "signs": "agree"}, "of_which_zero_point_kJ_mol": 6.4, "entropy_at_298_K_J_mol_K": -201.3, "parting": ["Cu–C 2.13 Å, order 0.36; summed over that group's 5 donor atoms, 1.09", "Al–C 1.99 Å, order 0.99"], "forming": ["Cu–C 3.10 Å, order 0.00", "Al–C 2.41 Å, order 0.33; summed over that group's 5 donor atoms, 0.43"], "charge_on_the_first_reactants_atoms_e": 0.32, "structure_Å": "Cu 0.00 0.00 0.00; C 2.52 1.43 -1.63; H 2.93 1.84 -2.57; H 3.15 0.59 -1.30; H 2.55 2.20 -0.85; P 0.81 0.85 -1.85; C 0.95 -0.29 -3.25; H 1.45 0.19 -4.11; H 1.54 -1.18 -2.95; H -0.05 -0.63 -3.55; C -0.01 2.30 -2.56; H 0.01 3.13 -1.84; H -1.06 2.06 -2.77; H 0.49 2.61 -3.49; C 0.62 -1.22 1.72; H 1.69 -1.25 1.93; C -0.14 -2.26 1.09; H 0.26 -3.18 0.68; C -1.49 -1.88 1.11; H -2.33 -2.46 0.71; C -1.59 -0.58 1.69; H -2.50 -0.14 2.12; C -0.27 -0.19 2.10; H -0.02 0.70 2.68; Al -2.82 0.41 -0.14; C -2.42 -0.52 -1.86; H -1.57 -1.22 -1.84; H -3.31 -1.13 -2.12; H -2.26 0.17 -2.71; C -4.59 -0.09 0.56; H -5.38 0.19 -0.16; H -4.85 0.40 1.52; H -4.70 -1.18 0.72; C -2.32 2.31 0.10; H -1.24 2.51 0.10; H -2.77 2.95 -0.68; H -2.70 2.67 1.07"}, {"no_barrier": "On the potential the free products can fall together into an intermediate with both the old and the new bonds with no barrier. ωB97X-D3(BJ) single points at 24 places on that approach, from +6 to -146 kJ/mol over those molecules in their lowest spins, show none over 4 kJ/mol, though one between two of them wouldn't show, and that functional and basis tend to bind more than ωB97M-V does."}], "lowest_complexes_found": [{"what": "an intermediate with both the old and the new bonds", "enthalpy_over_the_free_reactants_at_298_K_kJ_mol": {"ωB97M-V": -52.7, "PW6B95-D3(BJ)": -56.4, "PBE0-D3(BJ)": -62.2, "r²SCAN-D4": -55.8, "range": "9.5 kJ/mol, 17% of their mean size", "signs": "agree"}, "entropy_at_298_K_J_mol_K": -192.3, "parting": ["Cu–C 2.23 Å, order 0.33; summed over that group's 5 donor atoms, 0.75", "Al–C 2.06 Å, order 0.70"], "forming": ["Cu–C 2.18 Å, order 0.45", "Al–C 2.17 Å, order 0.50; summed over that group's 5 donor atoms, 0.72"], "charge_on_the_first_reactants_atoms_e": 0.31}, {"what": "the reactants' complex", "enthalpy_over_the_free_reactants_at_298_K_kJ_mol": {"ωB97M-V": -41.4, "PW6B95-D3(BJ)": -49.2, "PBE0-D3(BJ)": -42.4, "r²SCAN-D4": -39.5, "range": "9.7 kJ/mol, 22% of their mean size", "signs": "agree"}, "entropy_at_298_K_J_mol_K": -185.6, "parting": ["Cu–C 2.19 Å, order 0.31; summed over that group's 5 donor atoms, 1.41", "Al–C 1.98 Å, order 1.02"], "forming": ["Cu–C 3.34 Å, order 0.02", "Al–C 2.88 Å, order 0.13; summed over that group's 5 donor atoms, 0.28"], "other_bonds_between_the_two": ["Cu–Al 2.79 Å, order 0.13"], "charge_on_the_first_reactants_atoms_e": 0.27}]}], "rates": {"°C": [100, 200, 300, 400], "log10_rate_constant_cm3_per_molecule_and_s": {"ωB97M-V": [-18.2, -16.3, -15.1, -14.3], "PW6B95-D3(BJ)": [-17.6, -15.8, -14.7, -13.9], "PBE0-D3(BJ)": [-17.6, -15.8, -14.7, -14.0], "r²SCAN-D4": [-18.7, -16.7, -15.4, -14.6], "range": [1.1, 0.9, 0.7, 0.7]}, "ωB97M-V_log10_chance_per_collision": [-8.7, -6.8, -5.6, -4.9], "ωB97M-V_limited_at_300_°C_by": "the products' parting, so this is only a ceiling, and the need to line up can make the real rate far lower", "ωB97M-V_tunnelling_factor_at_the_highest_saddle": [1.0, 1.0, 1.0, 1.0]}, "doubts": ["Some of these results are doubtful; see the notes after them."], "notes_on_the_results": {"doubts": ["Its highest saddle lies below the free reactants in electronic energy, where transition-state theory overstates the rate. No barrier was sought on the way into the complex before it."]}, "run_times": ["search over shapes, conformers and spins, with the learned potential OrbMol-v2, 4 runs (13 to 24 atoms): 26 to 81 s each on 4 vCPUs (AMD EPYC).", "ωB97X-D3(BJ) relaxations and vibrations, and single points in four functionals, in PySCF, 3 runs (18 to 24 atoms): 688 to 1,854 s each on 8 vCPUs (AMD EPYC, Intel Xeon).", "ωB97X-D3(BJ) relaxations and vibrations, and single points in four functionals, in PySCF (13 atoms): 320 s on 4 vCPUs (AMD EPYC).", "search for a reaction's path, with the learned potential OrbMol-v2 (37 atoms): 2,095 s on 16 vCPUs (Intel Xeon).", "ωB97X-D3(BJ) saddle search and vibrations, and single points in four functionals, in PySCF (37 atoms): 7,092 s on 16 vCPUs (AMD EPYC).", "ωB97X-D3(BJ) single points along a path, in PySCF (37 atoms): 1,370 s on 16 vCPUs (AMD EPYC).", "ωB97X-D3(BJ) relaxation of a complex, its vibrations, and single points in four functionals, in PySCF, 2 runs (37 atoms): 7,167 to 7,274 s each on 16 vCPUs (AMD EPYC)."]}